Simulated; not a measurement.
{"material": "F-43m GaAs(100) on Fm-3m RbF(100)", "family": "junctions of semiconductors and insulators", "design": {"substrate": "RbF", "film": "GaAs", "fit": 1}, "method": "One abrupt interface between two stoichiometric slabs in vacuum, at 0 K, with the film strained to the substrate. Indices are on the axes of each space group's standard setting. Each crystal was relaxed beforehand in r²SCAN+rVV10 in VASP. The learned potential PET-MAD ranked its faces and endings, and with D3 chose the arrangement, and but for magnetic metals and some other magnets set the film's thinning and inner displacements and each slab's far face, which DFT holds as they are. r²SCAN+rVV10 in our DFT code (PAW, 480 eV, dipole correction) relaxed up to 6 Å on each side of the interface, and the same atoms of each slab alone, for up to three pairs of endings. The values are those of the pair with the highest work of separation less the cost of its two cuts, which is the potential's less what the bare slabs gain in DFT. Band edges are those of the unstrained bulk crystals in HSE06, plus any spin–orbit shift from r²SCAN in VASP, lined up by the atoms' potentials in each slab's middle, and followed to the interface along any field there.", "check_against_measurements": {"summary": "The valence offsets were compared with published measurements on 103 pairs, whatever face was measured, and the conduction offsets on 40, many of them derived from measured gaps. They were 0.91 and 0.93 eV off (root mean square). Half of the valence offsets were within 0.38 eV, but 19 missed by over 1 eV, and the worst by 3.9 eV. Sorted afterwards, those with a face that is said to be made neutral by a partly filled plane, or with a warning of a field, did no better than predicting no change, and those with a gap of over 6 eV were about 1.2 eV off. The work and the dipole are unchecked. About a fifth of the library was added after this comparison: most of its magnets, ordered alloys and semimetals, every crystal of over 24 atoms, and those with Pr, Nd or a noble gas.", "properties": {"valence offset": {"bar": "missed, with a mean error in a change of 0.92 eV, against a bar of 0.35 and 1.76 for predicting no change", "least_change_taken_as_resolved": "0.95 eV"}, "conduction offset": {"bar": "missed, with a mean error in a change of 0.70 eV, against a bar of 0.35 and 1.42 for predicting no change", "least_change_taken_as_resolved": "0.95 eV"}}}, "known_limit": "Our DFT code often warns that a k-mesh, which is shifted off Γ, lacks the crystal's symmetry. For 107 bulk crystals with that warning, the HSE06 gaps were within 0.1 eV of VASP's. Its effect on the slabs is untested.", "warnings": ["Nothing tests how far the two crystals would react in time, or whether this interface could be grown. Other faces, endings or oxygen contents can give very different values."], "caution": "Some of these results are doubtful; see the notes after them.", "substrate": {"formula": "RbF", "space_group": "Fm-3m", "lattice_lengths_A": [5.588, 5.588, 5.588], "face": "(100)", "cells_in_the_ending": 1, "outer_planes_before_relaxing": "RbF, RbF at 2.8 Å", "on_the_relaxed_bare_face": "each element's outermost atom lies at a depth of 0.0 Å for Rb and 0.1 Å for F", "hse06_gap_eV": 7.74, "r2scan_rvv10_gap_without_spin_orbit_coupling_eV": 6.35, "spin_orbit_coupling_included": true, "bare_ionisation_energy_eV": 7.3, "bare_electron_affinity_eV": -0.44}, "film": {"formula": "GaAs", "space_group": "F-43m", "lattice_lengths_A": [5.65, 5.65, 5.65], "face": "(100)", "cells_in_the_ending": 2, "outer_planes_before_relaxing": "Ga, As₂ at 1.4 Å, Ga₂ at 2.8 Å", "on_the_relaxed_bare_face": "each element's outermost atom lies at a depth of 0.0 Å for Ga and 0.1 Å for As", "note": "The lattice lengths are the unstrained crystal's, and the bare levels the strained film's.", "hse06_gap_eV": 1.31, "r2scan_rvv10_gap_without_spin_orbit_coupling_eV": 1.02, "spin_orbit_coupling_included": true, "bare_ionisation_energy_eV": 4.81, "bare_electron_affinity_eV": 3.5}, "fit": "2 cells of GaAs(100) on 2 of RbF(100), with [001] along [001], in 31.2 Å² and 60 atoms; the film is strained by −1.1% and −1.1% in the plane and +1.0% along its normal", "values": {"valence_offset_eV": 5.13, "conduction_offset_eV": -1.3, "work_of_separation_J_per_m2": 0.54, "shortest_distance_across_A": 2.05, "interface_dipole_eV": 2.64, "alignment": "straddling (type I), with the lower conduction edge in GaAs and the higher valence edge in GaAs"}, "standard_errors": {}, "definitions": {"valence_offset_eV": "The film's valence edge less the substrate's.", "conduction_offset_eV": "The film's conduction edge less the substrate's.", "work_of_separation_J_per_m2": "The energy to part the interface into two relaxed slabs, with the film still strained.", "shortest_distance_across_A": "The shortest distance between an atom of the substrate and one of the film.", "interface_dipole_eV": "How far joining raises the film's levels against the substrate's, from where a common vacuum level puts them."}, "search": ["the learned potential PET-MAD, with D3's dispersion, relaxed 32 placings of 2 pairs of endings, and has a work of separation of 0.59 J/m² for this one", "RbF ends, before relaxing and in one cell of its face, in RbF, RbF at 2.8 Å", "GaAs(100) is made neutral by a partly filled outer plane, and ends, before relaxing and in 2 cells of its face, in Ga, As₂ at 1.4 Å, Ga₂ at 2.8 Å"], "other_endings": ["in the same DFT with GaAs ending in As, Ga₂ at 1.4 Å, As₂ at 2.8 Å, which ranks 0.76 J/m² behind: valence offset +1.63 eV, conduction offset −4.81 eV, dipole +0.31 eV and work of separation 0.16 J/m², with a bare ionisation energy of 5.98 eV for GaAs and As–F nearest across (its joined cell's furthest atom, of Ga, moved 0.51 Å; less sure, for states deep in a bare slab's gap)"], "bonding": "shortest distance across 2.05 Å (Ga–F, the film's atom first); contacts within 1.17 times their covalent radii and 0.7 Å of both atoms' shortest: Ga–F 3.2 per nm² at 2.05 Å, As–Rb 12.8 per nm² at 3.62–3.64 Å", "structure": {"cell_A": [[3.951, 3.951, 0.0], [-3.951, 3.951, 0.0], [0.0, 0.0, 53.76]], "symbols": "Rb F Rb F Rb F Rb F Rb F Rb F Rb F Rb F Rb F Rb F Rb F Rb F Rb F Rb F Ga As As Ga Ga As As Ga Ga As As Ga Ga As As Ga Ga As As Ga Ga As As Ga Ga As As Ga Ga As As Ga", "substrate_atoms": 28, "positions_from_the_learned_potential_A": [[0.0, 0.0, 6.77], [-1.98, 5.93, 6.82], [-1.97, 5.94, 9.58], [0.0, 3.96, 9.55], [0.0, 0.0, 12.37], [-1.98, 5.93, 12.37], [1.98, 1.98, 15.16], [-0.0, 3.95, 15.16], [0.0, 0.0, 17.96], [1.98, 1.98, 17.96], [-1.95, 5.92, 20.68], [-3.93, 3.95, 20.85], [-3.9, 3.95, 23.65], [-1.93, 5.93, 23.31], [0.0, 3.95, 6.77], [1.98, 5.93, 6.82], [-1.97, 1.98, 9.58], [0.0, 0.0, 9.55], [0.0, 3.95, 12.37], [-1.98, 1.98, 12.37], [1.98, 5.93, 15.16], [3.95, 3.95, 15.16], [0.0, 3.95, 17.96], [1.98, 5.93, 17.96], [-1.96, 1.97, 20.73], [0.02, 3.94, 20.84], [0.04, 3.95, 23.64], [-1.92, 1.97, 24.21], [-1.91, 5.92, 46.99], [-0.24, 1.97, 46.88], [0.37, 5.92, 46.89], [0.07, 3.94, 45.37], [-3.88, 3.95, 45.37], [-1.91, 3.95, 43.91], [2.04, 3.94, 43.91], [-1.91, 5.92, 42.49], [-1.91, 1.97, 42.49], [0.07, 1.97, 41.06], [0.07, 5.92, 41.06], [0.07, 3.95, 39.64], [-3.88, 3.95, 39.64], [-1.91, 3.95, 38.21], [2.04, 3.95, 38.21], [-1.91, 5.92, 36.78], [-1.91, 1.97, 36.78], [0.07, 1.97, 35.36], [0.07, 5.92, 35.36], [0.07, 3.95, 33.93], [-3.88, 3.95, 33.93], [-1.91, 3.95, 32.51], [2.04, 3.95, 32.51], [-1.91, 5.92, 31.06], [-1.91, 1.97, 31.08], [0.06, 1.97, 29.66], [0.08, 5.92, 29.66], [0.07, 3.94, 28.22], [-3.88, 3.95, 28.22], [-1.91, 4.25, 26.73], [2.05, 3.64, 26.74], [-1.91, 1.97, 26.2]], "relaxed_positions_A": [[0.0, 0.0, 6.77], [-1.98, 5.93, 6.82], [-1.97, 5.94, 9.58], [0.0, 3.96, 9.55], [0.0, 0.0, 12.37], [-1.98, 5.93, 12.37], [1.98, 1.98, 15.16], [0.0, 3.95, 15.16], [0.0, 0.0, 17.96], [1.98, 1.98, 17.96], [-1.95, 5.92, 20.69], [-3.93, 3.95, 20.78], [-3.91, 3.95, 23.69], [-1.93, 5.92, 23.27], [0.0, 3.95, 6.77], [1.98, 5.93, 6.82], [-1.97, 1.98, 9.58], [0.0, 0.0, 9.55], [0.0, 3.95, 12.37], [-1.98, 1.98, 12.37], [1.98, 5.93, 15.16], [3.95, 3.95, 15.16], [0.0, 3.95, 17.96], [1.98, 5.93, 17.96], [-1.96, 1.97, 20.8], [0.02, 3.95, 20.78], [0.04, 3.95, 23.69], [-1.93, 1.97, 24.14], [-1.92, 5.92, 46.99], [-0.25, 1.97, 46.88], [0.36, 5.92, 46.88], [0.06, 3.94, 45.37], [-3.89, 3.95, 45.37], [-1.92, 3.95, 43.91], [2.03, 3.94, 43.91], [-1.92, 5.92, 42.49], [-1.92, 1.97, 42.49], [0.06, 1.97, 41.06], [0.06, 5.92, 41.06], [0.06, 3.94, 39.64], [-3.89, 3.94, 39.64], [-1.92, 3.94, 38.21], [2.03, 3.94, 38.21], [-1.92, 5.92, 36.78], [-1.92, 1.97, 36.78], [0.06, 1.97, 35.36], [0.06, 5.92, 35.36], [0.06, 3.94, 33.93], [-3.89, 3.94, 33.93], [-1.92, 3.94, 32.5], [2.03, 3.94, 32.5], [-1.92, 5.92, 31.07], [-1.92, 1.97, 31.09], [0.05, 1.97, 29.66], [0.07, 5.92, 29.66], [0.06, 3.94, 28.23], [-3.89, 3.95, 28.23], [-1.92, 4.23, 26.72], [2.03, 3.66, 26.72], [-1.92, 1.97, 26.19]], "largest_force_eV_per_A": 0.075}, "notes_on_the_results": {"warnings": ["GaAs's bare levels, and so the dipole, are those of its partly filled plane, and may be far from a real surface's. So may the line-up, where the crystals hardly bond."]}, "run_times": ["structure search with the learned potential PET-MAD and D3 (60 atoms): 131 s on 16 vCPUs (AMD EPYC).", "r²SCAN+rVV10 potentials and edges of a bulk crystal in our DFT code, 2 runs (2 atoms): 7 to 9 s each on 16 vCPUs (AMD EPYC, Intel Xeon).", "HSE06 band edges of a bulk crystal in our DFT code, 2 runs (2 atoms): 4 to 11 s each on 16 vCPUs (AMD EPYC, Intel Xeon).", "r²SCAN+rVV10 relaxation of a slab in our DFT code, 5 runs (28 to 60 atoms): 16 to 279 s each on 16 vCPUs (AMD EPYC, Intel Xeon).", "r²SCAN+rVV10 single point of a slab in our DFT code, 5 runs (28 to 60 atoms): 9 to 45 s each on 16 vCPUs (AMD EPYC, Intel Xeon)."]}